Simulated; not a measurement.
{"series": "Substitutes for Ru, and its vacancy, at the basal ⟨a⟩ edge dislocation in Ru", "what_changes": "the defect", "about": "These values are gathered from the members' own records, and the series may have further members that aren't given here. A pair of members is compared in the methods that have both. The methods disagree on it if two put it in opposite orders, each by more than any stated margin, and it's otherwise too close to tell if one is within that margin. Signs are counted likewise. A percentage is null where the mean size is within the margin. Agreement between methods doesn't show that they're right.", "quantities": [{"quantity": "the binding energy at the best place found, in eV (positive for attraction)", "methods_and_checks": ["Plane-wave PAW DFT, on periodic arrays of dislocations 1 to 4 nm apart. PBEsol relaxed the structures, or RPBE those of Fe, Co and Ni, and the other methods are single points. This kind of calculation narrowly missed its check against measurements. r²SCAN gave 9 of 13 bindings within a factor of 1.5 (median error 18%), while H in Al, N in Fe, O in Ta and Ag in Al were 36 to 70% too weak. Differences between like cases had 13 of 16 signs right, but a median error of 53%, where 50% was allowed. That covers only the hosts Al, Fe, Ni, Cu, Ag, Ta and W."], "members": [{"member": "vacancy"}, {"member": "Mg"}, {"member": "Al"}, {"member": "Si"}, {"member": "P"}, {"member": "S"}, {"member": "Ar"}, {"member": "Sc"}, {"member": "Ti"}, {"member": "V"}, {"member": "Cr"}, {"member": "Mn", "note": "Its record lists doubts."}, {"member": "Co"}, {"member": "Ni"}, {"member": "Cu"}, {"member": "Zn"}, {"member": "Ga"}, {"member": "Ge"}, {"member": "Y"}, {"member": "Zr"}, {"member": "Nb"}, {"member": "Mo", "PBEsol": 0.4}, {"member": "Rh"}, {"member": "Pd"}, {"member": "Ag"}, {"member": "In"}, {"member": "Sn"}, {"member": "Sb"}, {"member": "Hf"}, {"member": "Ta"}, {"member": "W"}, {"member": "Re", "PBEsol": 0.14, "r²SCAN": 0.14, "RPBE": 0.11}, {"member": "Os", "PBEsol": 0.04, "r²SCAN": 0.05, "RPBE": 0.03}, {"member": "Ir", "PBEsol": 0.06, "r²SCAN": 0.07, "RPBE": 0.06}, {"member": "Pt"}]}]}